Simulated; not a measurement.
{"material": "P6₃/mmc CrSb(0001) on Fm-3m ZrO₂(111)", "family": "metals on semiconductors and insulators", "design": {"substrate": "ZrO2 Fm-3m", "film": "CrSb", "fit": 1}, "method": "One abrupt interface between two stoichiometric slabs in vacuum, at 0 K, with the film strained to the substrate. Indices are on the axes of each space group's standard setting. Each crystal was relaxed beforehand in r²SCAN+rVV10 in VASP. The learned potential PET-MAD ranked its faces and endings, and with D3 chose the arrangement, and but for magnetic metals and some other magnets set the film's thinning and inner displacements and each slab's far face, which DFT holds as they are. r²SCAN+rVV10 in our DFT code (PAW, 480 eV, dipole correction) relaxed up to 6 Å on each side of the interface, and the same atoms of each slab alone, for up to three pairs of endings. The values are those of the pair with the highest work of separation less the cost of its two cuts, which is the potential's less what the bare slabs gain in DFT. Band edges are those of the unstrained bulk crystals in HSE06, plus any spin–orbit shift from r²SCAN in VASP, lined up by the atoms' potentials in each slab's middle, and followed to the interface along any field there.", "check_against_measurements": {"summary": "The barriers were compared with published measurements on 249 pairs, whatever face was measured and with a pair's two barriers related by its measured gap, and were 0.45 eV off for electrons and 0.53 for holes (root mean square), with the largest misses on wide gaps. Their differences between two substrates under one metal beat predicting none, though for electrons only narrowly without the gaps of over 5 eV, but those between two metals on one substrate didn't: they were 0.44 eV off against 0.38, though 70% of those measured at 0.2 eV or more had the right sign. The works were compared with those of 62 pairs, mostly from liquid drops on ceramics or glass and then raised by 28% (the median by which the solid metals' calculated surface energies exceed their liquids' measured surface tensions), and were 0.76 J/m² too high on average, most of all on nitrides, SiC and diamond, and their differences were worse than predicting none (1.04 against 0.54 J/m²). The dipole is unchecked. Where two metals' barriers were calculated to differ by 0.65 eV or more, the measured difference was typically a third of that, so a ranking of metals is the calculation's, and may not hold in real contacts. The 25 electron barriers that were calculated at 0.6 eV or less, with 1.5 eV or more for holes, were 0.5 eV too low on average. About a fifth of the library was added after this comparison: most of its magnets, ordered alloys and semimetals, every crystal of over 24 atoms, and those with Pr, Nd or a noble gas. Eleven electron barriers with those metals, seven of them Cr's, were then 0.77 eV off, or 0.43 without Cr on BN, which was 2.2 eV too low. Three more were stopped unfinished.", "properties": {"electron barrier": {"bar": "missed, with an error in a change of substrate of 0.63 eV, against a bar of 0.40 and 1.31 for predicting no change", "least_change_taken_as_resolved": "0.65 eV"}, "hole barrier": {"bar": "missed, with an error in a change of substrate of 0.80 eV, against a bar of 0.40 and 1.71 for predicting no change", "least_change_taken_as_resolved": "0.8 eV"}}, "failed": {"a barrier's change between two metals on one substrate": "an error of 0.44 eV, against a bar of 0.40 and 0.38 for predicting no change", "work of separation": "an error in a change of 1.04 J/m², against a bar of 0.45 and 0.54 for predicting no change"}}, "known_limit": "Against measurements of liquid metals on crystals with a gap, this method's works of separation did worse than predicting no change. They are those of ideal, clean faces, and can be many times the measured ones, above all on diamond, SiC and nitrides. Our DFT code often warns that a k-mesh, which is shifted off Γ, lacks the crystal's symmetry. For 107 bulk crystals with that warning, the HSE06 gaps were within 0.1 eV of VASP's. Its effect on the slabs is untested.", "warnings": ["r²SCAN often makes a magnetic metal's moments too large, as it may CrSb's.", "Nothing tests how far the two crystals would react in time, or whether this interface could be grown. Other faces, endings or oxygen contents can give very different values."], "substrate": {"formula": "ZrO2", "space_group": "Fm-3m", "lattice_lengths_A": [5.081, 5.081, 5.081], "face": "(111)", "cells_in_the_ending": 1, "outer_planes_before_relaxing": "O, Zr at 0.7 Å, O at 1.5 Å, O at 2.9 Å", "on_the_relaxed_bare_face": "each element's outermost atom lies at a depth of 0.0 Å for O and 0.8 Å for Zr", "hse06_gap_eV": 5.0, "r2scan_rvv10_gap_without_spin_orbit_coupling_eV": 3.89, "spin_orbit_coupling_included": true, "bare_ionisation_energy_eV": 7.88, "bare_electron_affinity_eV": 2.89}, "film": {"formula": "CrSb", "space_group": "P6_3/mmc", "lattice_lengths_A": [4.161, 4.161, 5.501], "face": "(0001)", "cells_in_the_ending": 1, "outer_planes_before_relaxing": "Cr, Sb at 1.4 Å, Cr at 2.8 Å", "on_the_relaxed_bare_face": "each element's outermost atom lies at a depth of 0.0 Å for Cr and 1.3 Å for Sb", "space_group_note": "The group is that without the spins. The cell was relaxed in a magnetic order of lower symmetry.", "note": "The lattice lengths are the unstrained crystal's, and the bare levels the strained film's.", "bare_work_function_eV": 3.47}, "fit": "3 cells of CrSb(0001) on 4 of ZrO₂(111), with [01-10] along [10-1], in 44.7 Å² and 114 atoms; the film is strained by −0.3% and −0.3% in the plane and +0.3% along its normal", "values": {"electron_barrier_eV": 0.49, "hole_barrier_eV": 4.5, "work_of_separation_J_per_m2": 1.23, "shortest_distance_across_A": 2.05, "interface_dipole_eV": 0.1}, "standard_errors": {}, "definitions": {"electron_barrier_eV": "The substrate's conduction edge less the Fermi level.", "hole_barrier_eV": "The Fermi level less the substrate's valence edge.", "work_of_separation_J_per_m2": "The energy to part the interface into two relaxed slabs, with the film still strained.", "shortest_distance_across_A": "The shortest distance between an atom of the substrate and one of the film.", "interface_dipole_eV": "How far joining raises the film's levels against the substrate's, from where a common vacuum level puts them."}, "search": ["the learned potential PET-MAD, with D3's dispersion, relaxed 32 placings of 2 pairs of endings, and has a work of separation of 2.18 J/m² for this one", "ZrO₂ ends, before relaxing and in one cell of its face, in O, Zr at 0.7 Å, O at 1.5 Å, O at 2.9 Å", "CrSb ends, before relaxing and in one cell of its face, in Cr, Sb at 1.4 Å, Cr at 2.8 Å", "the potential has no spin, and was given V in place of Cr", "in the search, magnetic CrSb kept its bulk's structure throughout"], "other_endings": [], "bonding": "shortest distance across 2.05 Å (Cr–O, the film's atom first); contacts within 1.17 times their covalent radii and 0.7 Å of both atoms' shortest: Cr–O 6.7 per nm² at 2.05–2.09 Å", "magnetism": ["bulk CrSb is antiferromagnetic, with 3.4 µB on Cr, which came lowest from 6 collinear starts in VASP's r²SCAN before it was relaxed, by 107 meV for each magnetic atom; longer and non-collinear orders weren't tried, and the real crystal's may differ", "in our DFT code's spheres, which differ from VASP's, its magnetic atoms nearest the interface have 3.1 to 3.2 µB on Cr, against 3.9 µB on Cr at the bare face; inside the slab they have 3.2 µB on Cr", "CrSb's cells are counted as magnetic ones, and its slab's moments needn't cancel", "with spins started as in the bulk, the joined cell has 12.1 µB, and its parts 12.2"], "moments_of_the_structures_atoms_bohr_magnetons": [-0.0, -0.0, 0.0, 0.0, -0.0, 0.0, 0.0, 0.0, -0.0, 0.0, 0.0, 0.0, 0.0, 0.0, 0.0, 0.0, 0.0, 0.0, 0.0, 0.03, 0.01, 0.0, -0.0, 0.0, 0.0, -0.0, 0.0, 0.0, 0.0, 0.0, 0.0, 0.0, -0.0, 0.0, 0.0, 0.0, 0.0, 0.0, 0.01, 0.01, 0.12, 0.03, -0.0, 0.0, 0.0, 0.0, -0.0, 0.0, 0.0, 0.0, 0.0, 0.0, 0.0, -0.0, 0.0, 0.0, 0.0, 0.0, 0.0, 0.0, 0.01, 0.07, 0.03, 0.0, -0.0, 0.0, 0.0, -0.0, 0.0, 0.0, 0.0, -0.0, 0.0, 0.0, 0.0, 0.0, 0.0, 0.0, 0.0, 0.0, 0.0, 0.0, 0.06, 0.02, -0.28, 3.17, 0.03, -3.25, -0.01, 3.22, -0.0, -3.01, 0.0, 3.12, -0.28, 3.17, 0.03, -3.25, -0.02, 3.22, -0.0, -3.03, -0.05, 3.08, -0.28, 3.17, 0.03, -3.25, -0.01, 3.23, -0.01, -3.08, 0.02, 3.15], "structure": {"cell_A": [[7.185, 0.0, 0.0], [-3.593, 6.223, 0.0], [0.0, 0.0, 48.0]], "symbols": "O Zr O O Zr O O Zr O O Zr O O Zr O O Zr O O Zr O O Zr O O Zr O O Zr O O Zr O O Zr O O Zr O O Zr O O Zr O O Zr O O Zr O O Zr O O Zr O O Zr O O Zr O O Zr O O Zr O O Zr O O Zr O O Zr O O Zr O O Zr O Sb Cr Sb Cr Sb Cr Sb Cr Sb Cr Sb Cr Sb Cr Sb Cr Sb Cr Sb Cr Sb Cr Sb Cr Sb Cr Sb Cr Sb Cr", "substrate_atoms": 84, "positions_from_the_learned_potential_A": [[0.0, 2.07, 7.34], [3.59, 6.21, 8.13], [1.8, 1.04, 8.87], [3.59, 6.22, 10.28], [1.79, 1.03, 11.03], [0.0, 2.07, 11.75], [1.8, 1.04, 13.22], [0.0, 2.07, 13.96], [-0.0, 0.0, 14.69], [0.0, 2.07, 16.16], [-0.0, 0.0, 16.89], [1.8, 1.04, 17.62], [-0.0, 0.0, 19.09], [1.8, 1.04, 19.82], [0.0, 2.07, 20.56], [1.78, 1.08, 21.99], [-0.0, 2.07, 22.73], [-3.49, 6.21, 23.51], [-0.18, 2.06, 24.98], [0.03, 0.04, 25.6], [1.82, 1.15, 26.57], [-1.79, 5.19, 7.34], [5.39, 3.1, 8.13], [0.0, 4.15, 8.87], [5.39, 3.11, 10.28], [-0.0, 4.15, 11.03], [-1.8, 5.18, 11.75], [-0.0, 4.15, 13.22], [-1.8, 5.19, 13.96], [5.39, 3.11, 14.69], [-1.8, 5.19, 16.16], [-1.8, 3.11, 16.89], [-0.0, 4.15, 17.62], [-1.8, 3.11, 19.09], [-0.0, 4.15, 19.82], [-1.8, 5.19, 20.56], [0.08, 4.13, 22.08], [-1.77, 5.19, 22.7], [-1.83, 3.18, 23.4], [-1.75, 5.17, 25.12], [-1.86, 3.22, 25.71], [0.13, 4.0, 26.63], [3.6, 2.07, 7.34], [-0.0, 6.21, 8.13], [5.39, 1.04, 8.87], [0.0, 6.22, 10.28], [5.38, 1.03, 11.03], [3.59, 2.07, 11.75], [5.39, 1.04, 13.22], [3.59, 2.07, 13.96], [3.59, 0.0, 14.69], [3.59, 2.07, 16.16], [3.59, 0.0, 16.89], [5.39, 1.04, 17.62], [3.59, 0.0, 19.09], [5.39, 1.04, 19.82], [3.59, 2.07, 20.56], [5.41, 1.0, 22.1], [3.61, 2.06, 22.72], [3.48, 0.05, 23.52], [3.8, 2.0, 25.15], [0.1, 6.13, 25.78], [5.64, 0.45, 26.9], [1.8, 5.19, 7.34], [1.79, 3.1, 8.13], [3.59, 4.15, 8.87], [1.8, 3.11, 10.28], [3.59, 4.15, 11.03], [1.8, 5.18, 11.75], [3.59, 4.15, 13.22], [1.8, 5.19, 13.96], [1.8, 3.11, 14.69], [1.8, 5.19, 16.16], [1.8, 3.11, 16.89], [3.59, 4.15, 17.62], [1.8, 3.11, 19.09], [3.59, 4.15, 19.82], [1.8, 5.19, 20.56], [3.52, 4.15, 22.04], [1.81, 5.18, 22.71], [1.85, 2.98, 23.63], [1.75, 5.21, 24.84], [1.82, 3.12, 25.67], [3.38, 4.29, 26.56], [0.4, 1.22, 40.66], [2.8, 1.22, 39.28], [-1.99, 5.37, 37.9], [2.8, 1.22, 36.52], [0.4, 1.22, 35.14], [2.8, 1.22, 33.76], [-1.99, 5.37, 32.38], [2.8, 1.22, 31.0], [0.4, 1.22, 29.62], [2.8, 1.22, 28.24], [3.99, 3.3, 40.66], [-0.8, 3.3, 39.28], [5.19, 1.22, 37.9], [-0.8, 3.3, 36.52], [3.99, 3.3, 35.14], [-0.8, 3.3, 33.76], [5.19, 1.22, 32.38], [-0.8, 3.3, 31.0], [3.99, 3.3, 29.62], [-0.8, 3.3, 28.24], [0.4, 5.37, 40.66], [2.8, 5.37, 39.28], [1.6, 3.3, 37.9], [2.8, 5.37, 36.52], [0.4, 5.37, 35.14], [2.8, 5.37, 33.76], [1.6, 3.3, 32.38], [2.8, 5.37, 31.0], [0.4, 5.37, 29.62], [2.8, 5.37, 28.24]], "relaxed_positions_A": [[0.0, 2.07, 7.34], [3.59, 6.21, 8.13], [1.8, 1.04, 8.87], [3.59, 6.22, 10.28], [1.79, 1.03, 11.03], [0.0, 2.07, 11.75], [1.8, 1.04, 13.22], [0.0, 2.07, 13.96], [0.0, 0.0, 14.69], [0.0, 2.07, 16.16], [0.0, 0.0, 16.89], [1.8, 1.04, 17.62], [0.0, 0.0, 19.09], [1.8, 1.04, 19.82], [0.0, 2.07, 20.56], [1.77, 1.07, 21.96], [0.01, 2.07, 22.78], [-3.46, 6.21, 23.55], [-0.19, 2.09, 24.97], [0.06, 0.03, 25.64], [1.79, 1.07, 26.41], [-1.79, 5.19, 7.34], [5.39, 3.1, 8.13], [0.0, 4.15, 8.87], [5.39, 3.11, 10.28], [-0.0, 4.15, 11.03], [-1.8, 5.18, 11.75], [0.0, 4.15, 13.22], [-1.8, 5.19, 13.96], [5.39, 3.11, 14.69], [-1.8, 5.19, 16.16], [-1.8, 3.11, 16.89], [0.0, 4.15, 17.62], [-1.8, 3.11, 19.09], [0.0, 4.15, 19.82], [-1.8, 5.19, 20.56], [0.1, 4.14, 22.07], [-1.76, 5.19, 22.76], [-1.83, 3.16, 23.36], [-1.69, 5.09, 25.05], [-1.8, 3.18, 25.74], [0.19, 4.09, 26.63], [3.6, 2.07, 7.34], [-0.0, 6.21, 8.13], [5.39, 1.04, 8.87], [0.0, 6.22, 10.28], [5.38, 1.03, 11.03], [3.59, 2.07, 11.75], [5.39, 1.04, 13.22], [3.59, 2.07, 13.96], [3.59, 0.0, 14.69], [3.59, 2.07, 16.16], [3.59, 0.0, 16.89], [5.39, 1.04, 17.62], [3.59, 0.0, 19.09], [5.39, 1.04, 19.82], [3.59, 2.07, 20.56], [5.43, 0.97, 22.08], [3.6, 2.06, 22.78], [3.47, 0.07, 23.5], [3.83, 2.01, 25.09], [0.12, 6.19, 25.76], [5.54, 0.55, 26.73], [1.8, 5.19, 7.34], [1.79, 3.1, 8.13], [3.59, 4.15, 8.87], [1.8, 3.11, 10.28], [3.59, 4.15, 11.03], [1.8, 5.18, 11.75], [3.59, 4.15, 13.22], [1.8, 5.19, 13.96], [1.8, 3.11, 14.69], [1.8, 5.19, 16.16], [1.8, 3.11, 16.89], [3.59, 4.15, 17.62], [1.8, 3.11, 19.09], [3.59, 4.15, 19.82], [1.8, 5.19, 20.56], [3.51, 4.17, 22.02], [1.82, 5.18, 22.73], [1.86, 2.95, 23.63], [1.71, 5.19, 24.8], [1.84, 3.15, 25.73], [3.43, 4.29, 26.42], [0.24, 1.49, 40.74], [2.64, 1.49, 39.36], [-2.15, 5.64, 37.98], [2.64, 1.49, 36.6], [0.24, 1.49, 35.22], [2.64, 1.49, 33.84], [-2.15, 5.64, 32.45], [2.64, 1.51, 31.09], [0.22, 1.48, 29.73], [2.53, 1.41, 28.29], [3.83, 3.56, 40.74], [-0.96, 3.56, 39.36], [5.03, 1.49, 37.98], [-0.96, 3.56, 36.6], [3.83, 3.56, 35.22], [-0.96, 3.56, 33.84], [5.03, 1.48, 32.46], [-0.98, 3.55, 31.09], [3.87, 3.49, 29.58], [-0.82, 3.67, 28.37], [0.24, 5.64, 40.74], [2.64, 5.64, 39.36], [1.44, 3.56, 37.98], [2.64, 5.64, 36.6], [0.24, 5.64, 35.22], [2.64, 5.64, 33.84], [1.43, 3.56, 32.45], [2.66, 5.61, 31.07], [0.22, 5.69, 29.8], [2.59, 5.59, 28.32]], "largest_force_eV_per_A": 0.047}, "run_times": ["structure search with the learned potential PET-MAD and D3 (114 atoms): 205 s on 16 vCPUs (Intel Xeon).", "r²SCAN+rVV10 potentials and edges of a bulk crystal in our DFT code (3 atoms): 3 s on 16 vCPUs (AMD EPYC).", "HSE06 band edges of a bulk crystal in our DFT code (3 atoms): 7 s on 16 vCPUs (Intel Xeon).", "r²SCAN+rVV10 relaxation of a slab in our DFT code, 4 runs (30 to 114 atoms): 98 to 3,619 s each on 16 vCPUs (Intel Xeon).", "r²SCAN+rVV10 single point of a slab in our DFT code (114 atoms): 506 s on 60 vCPUs (Intel Xeon).", "r²SCAN+rVV10 single point of a slab in our DFT code, 2 runs (30 to 84 atoms): 32 to 151 s each on 16 vCPUs (Intel Xeon)."]}